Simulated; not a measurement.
{"property": "segregation of a dopant, solute or vacancy to a planar fault", "host": "Ge", "host_structure": "diamond-cubic", "fault": "coherent twin boundary on (1 1 1)", "guest": "interstitial Li, at a charge of +1", "series": ["Interstitials at the coherent twin boundary on (1 1 1) in diamond-cubic Ge"], "definition": "A segregation energy is that of the cell with the guest at a site, less that with it at the reference, 6.2 Å from the fault's middle. A negative one means that the fault binds the guest. The cell has a uniform background of opposite charge, and no free carriers. The record is for this charge alone, which needn't be the stable one.", "method": "r²SCAN in VASP 6.6.1, with plane waves and PAW, in a fixed periodic cell of 240 sites, in which the faults lie 16 Å apart and the guest 13.9 Å from its images. The learned potential PET-MAD, which knows no charge, relaxed 17 starts, in the empty spheres and bonds near the fault and far from it. r²SCAN relaxed every atom from 13 starts, among them the potential's lowest forms, shaken and without symmetry. It took the PAW files Ge and Li_sv, and our own optimiser moved the atoms. Any Bader charges are critic2's, on VASP's grid, and any moments are within the PAW spheres. The plane waves had a cutoff of 520 eV, with Gaussian smearing of 0.01 eV, and energies are taken to zero width. The k-mesh was 2×2×1, shifted off Γ. Each final structure was run with and without spin, unless it had closed shells and a gap of over 0.4 eV, and the lower state kept. HSE06 and PBEsol repeated the main sites as single points on r²SCAN's structures, at 520 and 520 eV. The structures were scaled by 1.004 for PBEsol, which brings the pure host to that functional's own volume. HSE06 began from r²SCAN's spin, at the one k-point (¼, ¼, ¼) and with a coarser grid for the orbitals, and its energies add r²SCAN's change from those to its own mesh and grid. There is no spin–orbit coupling, and no vibration or temperature. Neighbours are listed out to 3.00 Å, or to 1.22 times the nearest one's distance if that is more. The clean fault's and the perfect crystal's values are from smaller cells, with their own meshes and cutoffs. VASP's warning BRMIX is harmless where it comes from starting a charged cell with neutral atoms' densities.", "known_errors": "No segregation energy has been checked against a measurement. Wider or longer cells moved ten guests' energies by 0.003 eV (3%) on average, and at most by 0.019. A search with about three times the starts, and harder shakes, changed one of 32 cases drawn at random by over 0.01 eV: an interstitial H, by 0.08. None of those guests had a lone pair. Any checks and tests that are quoted were made in another program, our DFT code, on like cells. On 33 cases in semiconductors, the two programs' segregation energies differed on average by 0.005 eV (2%) in r²SCAN and 0.004 (2%) in HSE06, and at most by 0.04 of 1.5 eV.", "segregation_energy_on_the_lowest_site_found_in_the_fault's_own_layers_eV": {"r2SCAN": -0.095, "HSE06": -0.085, "PBEsol": -0.103}, "agreement": "The methods agree on the sign. They span 0.018, or 19% of their mean size.", "sites": [{"height_ang": 0.0, "segregation_energy_eV": {"r2SCAN": -0.095, "HSE06": -0.085, "PBEsol": -0.103}, "r2SCAN": {"neighbours_ang": "2 Ge at 2.678, 2 Ge at 2.690, 2 Ge at 2.694, 3 Ge at 3.112, 1 Ge at 3.116, 2 Ge at 3.127", "bader_charge_e": 0.9, "gap_on_a_mesh_that_misses_the_band_edges_eV": 0.79}}, {"height_ang": 0.01, "segregation_energy_eV": {"r2SCAN": 0.426}, "r2SCAN": {"neighbours_ang": "1 Ge at 2.305, 1 Ge at 2.310, 2 Ge at 2.619, 3 Ge at 2.667, 1 Ge at 2.670", "bader_charge_e": 0.8, "gap_on_a_mesh_that_misses_the_band_edges_eV": 0.8}}, {"height_ang": 1.62, "segregation_energy_eV": {"r2SCAN": 0.456}, "r2SCAN": {"neighbours_ang": "3 Ge at 2.453, 3 Ge at 2.464", "bader_charge_e": 0.8, "gap_on_a_mesh_that_misses_the_band_edges_eV": 0.78}}, {"height_ang": 2.89, "segregation_energy_eV": {"r2SCAN": -0.024}, "r2SCAN": {"neighbours_ang": "1 Ge at 2.534, 2 Ge at 2.545, 1 Ge at 2.549, 2 Ge at 2.857, 1 Ge at 2.862, 2 Ge at 2.873, 1 Ge at 2.876", "bader_charge_e": 0.9, "gap_on_a_mesh_that_misses_the_band_edges_eV": 0.81}}, {"height_ang": -3.69, "segregation_energy_eV": {"r2SCAN": -0.015}, "r2SCAN": {"neighbours_ang": "1 Ge at 2.540, 3 Ge at 2.546, 3 Ge at 2.858, 3 Ge at 2.870", "bader_charge_e": 0.9, "gap_on_a_mesh_that_misses_the_band_edges_eV": 0.83}}, {"height_ang": -6.16, "role": "the reference", "stands_at_eV": 0.0, "r2SCAN": {"neighbours_ang": "2 Ge at 2.541, 2 Ge at 2.546, 3 Ge at 2.860, 3 Ge at 2.871", "bader_charge_e": 0.9, "gap_on_a_mesh_that_misses_the_band_edges_eV": 0.85}}, {"height_ang": 6.96, "segregation_energy_eV": {"r2SCAN": 0.001}, "r2SCAN": {"neighbours_ang": "1 Ge at 2.535, 3 Ge at 2.546, 3 Ge at 2.858, 3 Ge at 2.873", "bader_charge_e": 0.9, "gap_on_a_mesh_that_misses_the_band_edges_eV": 0.84}}, {"height_ang": 8.19, "segregation_energy_eV": {"r2SCAN": 0.483}, "r2SCAN": {"neighbours_ang": "3 Ge at 2.457, 3 Ge at 2.461", "bader_charge_e": 0.8, "gap_on_a_mesh_that_misses_the_band_edges_eV": 0.83}}], "clean_fault_r2SCAN": {"energy_mJ_per_m2": 33.8, "expansion_along_the_normal_ang": 0.009, "volume_for_each_site_ang3": 22.92}, "perfect_crystal_r2SCAN": {"space_group": "Fd-3m (227)", "unstrained_cell_to_which_the_indices_refer": {"a_ang": 5.68, "b_ang": 5.68, "c_ang": 5.68, "alpha": 90.0, "beta": 90.0, "gamma": 90.0}, "bulk_modulus_at_fixed_shape_and_sites_GPa": 73, "unstrained_gap_on_its_own_denser_mesh_eV": 0.37}, "structures_r2SCAN": {"about": "The atoms are those nearest the guest, in Å from it, with z along the fault's normal.", "cell_ang": [[12.049, -6.957, 0.0], [0.0, 13.913, 0.0], [0.0, 0.0, 32.812]], "at_a_height_of_0.0_ang": ["Li 0.000 0.000 0.000", "Ge 0.004 -2.363 1.261", "Ge 0.004 -2.362 -1.265", "Ge -2.051 1.198 1.260", "Ge -2.050 1.199 -1.265", "Ge 2.057 1.199 1.261", "Ge 2.057 1.199 -1.263", "Ge -2.015 -1.154 2.069", "Ge -2.014 -1.153 -2.075", "Ge 2.020 -1.154 2.070", "Ge 2.020 -1.153 -2.074", "Ge 0.002 2.342 2.070", "Ge 0.003 2.342 -2.075"], "at_the_reference": ["Li 0.000 0.000 0.000", "Ge 0.002 0.000 -2.539", "Ge -2.073 -1.199 0.856", "Ge 0.002 2.397 0.856", "Ge 2.078 -1.200 0.856", "Ge -2.023 -1.169 -1.646", "Ge 0.002 2.339 -1.646", "Ge 2.029 -1.170 -1.646", "Ge -2.022 1.169 1.666", "Ge 0.003 -2.338 1.666", "Ge 2.027 1.168 1.665"]}, "run_times": ["r²SCAN relaxation of the perfect crystal, in VASP (2 atoms): 169 s on 16 vCPUs (AMD EPYC).", "r²SCAN relaxation of a fault, with single points of it and of the perfect crystal, in VASP (20 atoms): 282 s on 32 vCPUs (AMD EPYC).", "a search of a guest's sites and forms on the learned potential PET-MAD (240 atoms): 177 s on 16 vCPUs (AMD EPYC).", "r²SCAN runs of the wide cell without a guest, in VASP, 2 runs (240 atoms): 1,671 to 3,998 s each on 32 vCPUs (AMD EPYC).", "r²SCAN relaxation and single point of a guest at one site, in VASP, 13 runs (241 atoms): 5,910 to 20,283 s each on 32 vCPUs (AMD EPYC, Intel Xeon).", "HSE06 single points on r²SCAN's structures, in VASP, 2 runs (241 atoms): 8,697 to 10,399 s each on 32 vCPUs (AMD EPYC).", "PBEsol search for the perfect crystal's volume, in VASP (2 atoms): 15 s on 16 vCPUs (AMD EPYC).", "PBEsol single points on r²SCAN's structures, in VASP, 2 runs (241 atoms): 660 to 873 s each on 32 vCPUs (AMD EPYC)."]}